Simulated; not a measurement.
{"material": "P-4m2 InGaAs₂(100) [zincblende (110)] on Cmcm InBr(010)", "family": "junctions of semiconductors and insulators", "design": {"substrate": "InBr", "film": "InGaAs2", "fit": 1}, "method": "One abrupt interface between two stoichiometric slabs in vacuum, at 0 K, with the film strained to the substrate. Indices are on the axes of each space group's standard setting. Each crystal was relaxed beforehand in r²SCAN+rVV10 in VASP. The learned potential PET-MAD ranked its faces and endings, and with D3 chose the arrangement, and but for magnetic metals and some other magnets set the film's thinning and inner displacements and each slab's far face, which DFT holds as they are. r²SCAN+rVV10 in our DFT code (PAW, 480 eV, dipole correction) relaxed up to 6 Å on each side of the interface, and the same atoms of each slab alone, for up to three pairs of endings. The values are those of the pair with the highest work of separation less the cost of its two cuts, which is the potential's less what the bare slabs gain in DFT. Band edges are those of the unstrained bulk crystals in HSE06, plus any spin–orbit shift from r²SCAN in VASP, lined up by the atoms' potentials in each slab's middle, and followed to the interface along any field there.", "check_against_measurements": {"summary": "The valence offsets were compared with published measurements on 103 pairs, whatever face was measured, and the conduction offsets on 40, many of them derived from measured gaps. They were 0.91 and 0.93 eV off (root mean square). Half of the valence offsets were within 0.38 eV, but 19 missed by over 1 eV, and the worst by 3.9 eV. Sorted afterwards, those with a face that is said to be made neutral by a partly filled plane, or with a warning of a field, did no better than predicting no change, and those with a gap of over 6 eV were about 1.2 eV off. The work and the dipole are unchecked. About a fifth of the library was added after this comparison: most of its magnets, ordered alloys and semimetals, every crystal of over 24 atoms, and those with Pr, Nd or a noble gas.", "properties": {"valence offset": {"bar": "missed, with a mean error in a change of 0.92 eV, against a bar of 0.35 and 1.76 for predicting no change", "least_change_taken_as_resolved": "0.95 eV"}, "conduction offset": {"bar": "missed, with a mean error in a change of 0.70 eV, against a bar of 0.35 and 1.42 for predicting no change", "least_change_taken_as_resolved": "0.95 eV"}}}, "known_limit": "Our DFT code often warns that a k-mesh, which is shifted off Γ, lacks the crystal's symmetry. For 107 bulk crystals with that warning, the HSE06 gaps were within 0.1 eV of VASP's. Its effect on the slabs is untested.", "warnings": ["Under this face, InGaAs₂'s ordered cell has planes with unlike shares of In and Ga, where a random alloy's are alike. So its bare levels and the values belong to this ordering and ending, and needn't be the alloy's.", "InGaAs₂ is a small ordered cell, which stands for a crystal whose mixed atoms are usually disordered. Its gap and band edges may differ from a random one's by a few tenths of an eV.", "Nothing tests how far the two crystals would react in time, or whether this interface could be grown. Other faces, endings or oxygen contents can give very different values."], "caution": "Some of these results are doubtful; see the notes after them.", "substrate": {"formula": "InBr", "space_group": "Cmcm", "lattice_lengths_A": [4.499, 12.216, 4.54], "face": "(010)", "cells_in_the_ending": 1, "outer_planes_before_relaxing": "In, Br at 0.6 Å, Br at 3.0 Å", "on_the_relaxed_bare_face": "each element's outermost atom lies at a depth of 0.0 Å for In and 0.6 Å for Br", "hse06_gap_eV": 1.31, "r2scan_rvv10_gap_without_spin_orbit_coupling_eV": 1.1, "spin_orbit_coupling_included": true, "bare_ionisation_energy_eV": 4.47, "bare_electron_affinity_eV": 3.16}, "film": {"formula": "InGaAs2", "space_group": "P-4m2", "lattice_lengths_A": [4.129, 4.129, 5.929], "face": "(100)", "cells_in_the_ending": 1, "outer_planes_before_relaxing": "InAs, GaAs at 2.1 Å", "on_the_relaxed_bare_face": "each element's outermost atom lies at a depth of 0.0 Å for As, 0.7 Å for In and 2.2 Å for Ga", "note": "The lattice lengths are the unstrained crystal's, and the bare levels the strained film's.", "hse06_gap_eV": 0.56, "r2scan_rvv10_gap_without_spin_orbit_coupling_eV": 0.33, "spin_orbit_coupling_included": true, "bare_ionisation_energy_eV": 4.95, "bare_electron_affinity_eV": 4.4}, "fit": "5 cells of InGaAs₂(100) on 6 of InBr(010), with [021] along [20-1], in 122.6 Å² and 216 atoms; the film is strained by +2.0% and −1.9% in the plane and −0.3% along its normal", "values": {"valence_offset_eV": 0.13, "conduction_offset_eV": -0.62, "work_of_separation_J_per_m2": 0.41, "shortest_distance_across_A": 2.7, "interface_dipole_eV": 0.61, "alignment": "between types I and II, as the two valence edges are nearly level"}, "standard_errors": {}, "definitions": {"valence_offset_eV": "The film's valence edge less the substrate's.", "conduction_offset_eV": "The film's conduction edge less the substrate's.", "work_of_separation_J_per_m2": "The energy to part the interface into two relaxed slabs, with the film still strained.", "shortest_distance_across_A": "The shortest distance between an atom of the substrate and one of the film.", "interface_dipole_eV": "How far joining raises the film's levels against the substrate's, from where a common vacuum level puts them."}, "search": ["the learned potential PET-MAD, with D3's dispersion, relaxed 32 placings of 2 pairs of endings, and has a work of separation of 0.37 J/m² for this one", "InBr ends, before relaxing and in one cell of its face, in In, Br at 0.6 Å, Br at 3.0 Å", "InGaAs₂ ends, before relaxing and in one cell of its face, in InAs, GaAs at 2.1 Å", "InGaAs₂'s indices are on its ordered cell's axes, and its (100) is the (110) face of its parent zincblende"], "other_endings": ["in the same DFT with InGaAs₂ ending in GaAs, InAs at 2.1 Å, which ranks 0.16 J/m² behind: valence offset −0.49 eV, conduction offset −1.24 eV, dipole +0.22 eV and work of separation 0.25 J/m², with a bare ionisation energy of 5.18 eV for InGaAs₂ and As–In nearest across (its joined cell's furthest atom, of Ga, moved 0.65 Å; less sure, for charge in r²SCAN's own bands)"], "bonding": "shortest distance across 2.70 Å (As–In, the film's atom first); contacts within 1.17 times their covalent radii and 0.7 Å of both atoms' shortest: As–In 4.1 per nm² at 2.70–2.99 Å, In–Br 0.8 per nm² at 2.79 Å, In–In 3.3 per nm² at 2.80–3.04 Å", "structure": {"cell_A": [[8.998, 4.54, 0.0], [-8.998, 9.08, 0.0], [0.0, 0.0, 61.44]], "symbols": "In Br Br In In Br Br In In Br Br In In Br Br In In Br Br In In Br Br In In Br Br In In Br Br In In Br Br In In Br Br In In Br Br In In Br Br In In Br Br In In Br Br In In Br Br In In Br Br In In Br Br In In Br Br In In Br Br In In Br Br In In Br Br In In Br Br In In Br Br In In Br Br In Ga As In As Ga As In As Ga As In As Ga As In As Ga As In As Ga As In As Ga As In As Ga As In As Ga As In As Ga As In As Ga As In As Ga As In As Ga As In As Ga As In As Ga As In As Ga As In As Ga As In As Ga As In As Ga As In As Ga As In As Ga As In As Ga As In As Ga As In As Ga As In As Ga As In As Ga As In As Ga As In As Ga As In As Ga As In As Ga As In As", "substrate_atoms": 96, "positions_from_the_learned_potential_A": [[0.0, 7.94, 6.83], [-2.25, 5.68, 7.41], [-4.5, 7.95, 9.82], [-2.25, 5.68, 10.4], [-2.25, 7.94, 12.97], [-4.5, 5.67, 13.56], [-2.25, 7.94, 15.96], [-4.5, 5.67, 16.55], [-0.0, 7.94, 19.08], [-2.25, 5.67, 19.67], [-4.5, 7.94, 22.06], [-2.25, 5.67, 22.66], [-2.23, 8.04, 25.26], [-4.63, 5.77, 25.38], [-2.38, 7.97, 28.23], [-5.02, 6.02, 28.57], [0.0, 12.48, 6.83], [-2.25, 10.22, 7.41], [4.5, 3.41, 9.82], [-2.25, 10.22, 10.4], [6.75, 3.4, 12.97], [-4.5, 10.21, 13.56], [-2.25, 12.48, 15.96], [-4.5, 10.21, 16.55], [-0.0, 12.48, 19.08], [-2.25, 10.21, 19.67], [4.5, 3.4, 22.06], [-2.25, 10.21, 22.66], [-2.17, 12.37, 25.36], [-4.48, 10.36, 25.75], [-2.05, 12.03, 28.34], [3.21, 2.63, 30.38], [4.5, 3.4, 6.83], [2.25, 1.14, 7.41], [0.0, 3.41, 9.82], [2.25, 1.14, 10.4], [2.25, 3.4, 12.97], [0.0, 1.14, 13.56], [2.25, 3.4, 15.96], [0.0, 1.14, 16.55], [4.5, 3.4, 19.08], [-6.75, 10.21, 19.67], [0.0, 3.4, 22.06], [-6.75, 10.21, 22.66], [2.52, 3.44, 25.21], [-0.47, 1.44, 26.72], [2.25, 3.91, 28.22], [6.95, 5.67, 28.94], [4.5, 7.94, 6.83], [2.25, 5.68, 7.41], [0.0, 7.95, 9.82], [2.25, 5.68, 10.4], [2.25, 7.94, 12.97], [0.0, 5.67, 13.56], [2.25, 7.94, 15.96], [0.0, 5.67, 16.55], [4.5, 7.94, 19.08], [2.25, 5.67, 19.67], [0.0, 7.94, 22.06], [2.25, 5.67, 22.66], [2.2, 7.95, 25.18], [-0.1, 5.74, 26.15], [2.28, 7.88, 28.17], [-0.68, 5.96, 28.86], [-4.5, 7.94, 6.83], [2.25, 10.22, 7.41], [0.0, 12.49, 9.82], [2.25, 10.22, 10.4], [-6.75, 7.94, 12.97], [0.0, 10.21, 13.56], [-6.75, 7.94, 15.96], [0.0, 10.21, 16.55], [-4.5, 7.94, 19.08], [2.25, 10.21, 19.67], [0.0, 12.48, 22.06], [2.25, 10.21, 22.66], [-6.83, 7.93, 26.33], [0.13, 10.08, 25.82], [-6.22, 9.1, 29.59], [-0.27, 10.33, 30.4], [0.0, 3.4, 6.83], [6.75, 5.68, 7.41], [4.5, 7.95, 9.82], [6.75, 5.68, 10.4], [-2.25, 3.4, 12.97], [4.5, 5.67, 13.56], [-2.25, 3.4, 15.96], [4.5, 5.67, 16.55], [-0.0, 3.4, 19.08], [6.75, 5.67, 19.67], [4.5, 7.94, 22.06], [6.75, 5.67, 22.66], [-2.34, 3.45, 25.23], [4.6, 5.59, 25.7], [-2.75, 4.12, 28.23], [4.04, 6.01, 29.22], [-1.13, 8.45, 53.84], [0.77, 9.77, 54.61], [2.09, 9.1, 52.4], [-2.73, 9.27, 52.2], [-1.46, 8.63, 50.17], [0.7, 9.81, 50.23], [2.11, 9.09, 48.14], [-2.71, 9.26, 48.14], [-1.48, 8.65, 46.08], [0.68, 9.84, 46.08], [2.11, 9.09, 44.02], [-2.71, 9.26, 44.02], [-1.48, 8.65, 41.97], [0.68, 9.84, 41.97], [2.11, 9.09, 39.91], [-2.71, 9.26, 39.91], [-1.48, 8.65, 37.85], [0.68, 9.84, 37.85], [2.17, 9.09, 35.83], [-2.73, 9.26, 35.83], [-1.51, 8.68, 33.78], [0.68, 9.81, 33.8], [2.15, 9.13, 31.73], [-2.58, 9.29, 31.68], [2.47, 2.09, 53.84], [4.37, 3.41, 54.61], [-3.31, 11.82, 52.4], [0.87, 2.91, 52.2], [2.14, 2.27, 50.17], [4.3, 3.45, 50.23], [-3.29, 11.81, 48.14], [0.88, 2.9, 48.14], [2.12, 2.29, 46.08], [4.28, 3.48, 46.08], [-3.29, 11.81, 44.02], [0.88, 2.9, 44.02], [2.12, 2.29, 41.97], [4.28, 3.48, 41.97], [-3.29, 11.81, 39.91], [0.88, 2.9, 39.91], [2.12, 2.29, 37.85], [4.28, 3.48, 37.85], [-3.25, 11.82, 35.83], [0.81, 2.93, 35.87], [2.07, 2.34, 33.89], [4.21, 3.53, 33.88], [-3.37, 11.76, 31.89], [0.96, 2.96, 31.79], [-2.93, 4.82, 53.84], [-1.03, 6.14, 54.61], [0.29, 5.47, 52.4], [-4.53, 5.63, 52.2], [-3.26, 4.99, 50.17], [-1.1, 6.18, 50.23], [0.31, 5.45, 48.14], [-4.51, 5.63, 48.14], [-3.28, 5.02, 46.08], [-1.12, 6.21, 46.08], [0.31, 5.45, 44.02], [-4.51, 5.63, 44.02], [-3.28, 5.02, 41.97], [-1.12, 6.21, 41.97], [0.31, 5.45, 39.91], [-4.51, 5.63, 39.91], [-3.28, 5.02, 37.85], [-1.12, 6.21, 37.85], [0.28, 5.5, 35.73], [-4.46, 5.62, 35.74], [-3.3, 5.0, 33.6], [-1.15, 6.23, 33.62], [0.34, 5.5, 31.57], [-4.47, 5.61, 31.46], [0.67, 12.08, 53.84], [-6.43, 8.86, 54.61], [-5.11, 8.19, 52.4], [-0.93, 12.9, 52.2], [0.34, 12.26, 50.17], [-6.49, 8.9, 50.23], [-5.09, 8.18, 48.14], [-0.92, 12.89, 48.14], [0.32, 12.28, 46.08], [-6.52, 8.93, 46.08], [-5.09, 8.18, 44.02], [-0.92, 12.89, 44.02], [0.32, 12.28, 41.97], [-6.52, 8.93, 41.97], [-5.09, 8.18, 39.91], [-0.92, 12.89, 39.91], [0.32, 12.28, 37.85], [-6.52, 8.93, 37.85], [-5.1, 8.17, 35.77], [-0.91, 12.94, 35.84], [0.3, 12.24, 33.83], [-6.55, 8.96, 33.72], [-4.91, 8.12, 31.85], [-0.91, 12.67, 31.76], [4.27, 5.73, 53.84], [6.17, 7.05, 54.61], [-1.51, 1.83, 52.4], [2.67, 6.54, 52.2], [3.93, 5.9, 50.17], [6.1, 7.08, 50.23], [-1.49, 1.82, 48.14], [2.68, 6.53, 48.14], [3.92, 5.92, 46.08], [6.08, 7.11, 46.08], [-1.49, 1.82, 44.02], [2.68, 6.53, 44.02], [3.92, 5.92, 41.97], [6.08, 7.11, 41.97], [-1.49, 1.82, 39.91], [2.68, 6.53, 39.91], [3.92, 5.92, 37.85], [6.08, 7.11, 37.85], [-1.56, 1.86, 35.72], [2.69, 6.54, 35.78], [3.9, 5.96, 33.71], [6.12, 7.07, 33.51], [-1.25, 1.64, 31.57], [2.71, 6.56, 31.61]], "relaxed_positions_A": [[0.0, 7.94, 6.83], [-2.25, 5.68, 7.41], [-4.5, 7.95, 9.82], [-2.25, 5.68, 10.4], [-2.25, 7.94, 12.97], [-4.5, 5.67, 13.56], [-2.25, 7.94, 15.96], [-4.5, 5.67, 16.55], [0.0, 7.94, 19.08], [-2.25, 5.67, 19.67], [-4.5, 7.94, 22.06], [-2.25, 5.67, 22.66], [-2.26, 8.05, 25.22], [-4.62, 5.79, 25.4], [-2.42, 7.97, 28.22], [-5.04, 6.07, 28.55], [0.0, 12.48, 6.83], [-2.25, 10.22, 7.41], [4.5, 3.41, 9.82], [-2.25, 10.22, 10.4], [6.75, 3.4, 12.97], [-4.5, 10.21, 13.56], [-2.25, 12.48, 15.96], [-4.5, 10.21, 16.55], [0.0, 12.48, 19.08], [-2.25, 10.21, 19.67], [4.5, 3.4, 22.06], [-2.25, 10.21, 22.66], [-2.15, 12.33, 25.35], [-4.48, 10.34, 25.8], [-2.01, 11.98, 28.38], [3.26, 2.62, 30.35], [4.5, 3.4, 6.83], [2.25, 1.14, 7.41], [0.0, 3.41, 9.82], [2.25, 1.14, 10.4], [2.25, 3.4, 12.97], [0.0, 1.14, 13.56], [2.25, 3.4, 15.96], [0.0, 1.14, 16.55], [4.5, 3.4, 19.08], [-6.75, 10.21, 19.67], [0.0, 3.4, 22.06], [-6.75, 10.21, 22.66], [2.54, 3.43, 25.19], [-0.54, 1.41, 26.75], [2.22, 3.91, 28.21], [6.88, 5.67, 28.93], [4.5, 7.94, 6.83], [2.25, 5.68, 7.41], [0.0, 7.95, 9.82], [2.25, 5.68, 10.4], [2.25, 7.94, 12.97], [0.0, 5.67, 13.56], [2.25, 7.94, 15.96], [0.0, 5.67, 16.55], [4.5, 7.94, 19.08], [2.25, 5.67, 19.67], [0.0, 7.94, 22.06], [2.25, 5.67, 22.66], [2.19, 7.95, 25.15], [-0.11, 5.76, 26.18], [2.3, 7.88, 28.16], [-0.7, 5.97, 28.86], [-4.5, 7.94, 6.83], [2.25, 10.22, 7.41], [0.0, 12.49, 9.82], [2.25, 10.22, 10.4], [-6.75, 7.94, 12.97], [0.0, 10.21, 13.56], [-6.75, 7.94, 15.96], [0.0, 10.21, 16.55], [-4.5, 7.94, 19.08], [2.25, 10.21, 19.67], [0.0, 12.48, 22.06], [2.25, 10.21, 22.66], [-6.82, 7.9, 26.28], [0.13, 10.11, 25.86], [-6.28, 9.11, 29.6], [-0.27, 10.4, 30.35], [0.0, 3.4, 6.83], [6.75, 5.68, 7.41], [4.5, 7.95, 9.82], [6.75, 5.68, 10.4], [-2.25, 3.4, 12.97], [4.5, 5.67, 13.56], [-2.25, 3.4, 15.96], [4.5, 5.67, 16.55], [0.0, 3.4, 19.08], [6.75, 5.67, 19.67], [4.5, 7.94, 22.06], [6.75, 5.67, 22.66], [-2.36, 3.43, 25.2], [4.58, 5.6, 25.69], [-2.76, 4.13, 28.24], [4.0, 5.99, 29.19], [-1.12, 8.45, 53.83], [0.78, 9.77, 54.61], [2.09, 9.09, 52.4], [-2.73, 9.26, 52.2], [-1.46, 8.62, 50.17], [0.71, 9.8, 50.23], [2.12, 9.08, 48.14], [-2.71, 9.25, 48.14], [-1.47, 8.64, 46.08], [0.68, 9.83, 46.08], [2.12, 9.08, 44.02], [-2.71, 9.25, 44.02], [-1.47, 8.64, 41.96], [0.68, 9.83, 41.97], [2.12, 9.08, 39.91], [-2.71, 9.25, 39.91], [-1.47, 8.64, 37.85], [0.68, 9.83, 37.85], [2.18, 9.08, 35.83], [-2.72, 9.26, 35.82], [-1.51, 8.68, 33.75], [0.69, 9.8, 33.8], [2.15, 9.14, 31.7], [-2.58, 9.29, 31.66], [2.48, 2.09, 53.83], [4.38, 3.41, 54.61], [-3.31, 11.82, 52.4], [0.87, 2.91, 52.2], [2.14, 2.27, 50.17], [4.31, 3.45, 50.23], [-3.28, 11.81, 48.14], [0.89, 2.9, 48.14], [2.13, 2.29, 46.08], [4.28, 3.48, 46.08], [-3.28, 11.81, 44.02], [0.89, 2.9, 44.02], [2.13, 2.29, 41.96], [4.28, 3.48, 41.97], [-3.28, 11.81, 39.91], [0.89, 2.9, 39.91], [2.13, 2.29, 37.85], [4.28, 3.48, 37.85], [-3.24, 11.81, 35.83], [0.82, 2.94, 35.87], [2.08, 2.35, 33.88], [4.23, 3.54, 33.88], [-3.33, 11.77, 31.89], [0.99, 2.96, 31.78], [-2.92, 4.81, 53.83], [-1.02, 6.13, 54.61], [0.29, 5.46, 52.4], [-4.53, 5.63, 52.2], [-3.26, 4.99, 50.17], [-1.09, 6.17, 50.23], [0.32, 5.45, 48.14], [-4.51, 5.62, 48.14], [-3.27, 5.01, 46.08], [-1.12, 6.2, 46.08], [0.32, 5.45, 44.02], [-4.51, 5.62, 44.02], [-3.27, 5.01, 41.96], [-1.12, 6.2, 41.97], [0.32, 5.45, 39.91], [-4.51, 5.62, 39.91], [-3.27, 5.01, 37.85], [-1.12, 6.2, 37.85], [0.29, 5.49, 35.72], [-4.45, 5.62, 35.74], [-3.31, 5.0, 33.6], [-1.15, 6.22, 33.61], [0.35, 5.49, 31.56], [-4.46, 5.61, 31.44], [0.68, 12.08, 53.83], [-6.42, 8.86, 54.61], [-5.11, 8.19, 52.4], [-0.93, 12.89, 52.2], [0.34, 12.25, 50.17], [-6.49, 8.9, 50.23], [-5.08, 8.17, 48.14], [-0.91, 12.89, 48.14], [0.33, 12.28, 46.08], [-6.51, 8.93, 46.08], [-5.08, 8.17, 44.02], [-0.91, 12.89, 44.02], [0.33, 12.28, 41.96], [-6.51, 8.93, 41.97], [-5.08, 8.17, 39.91], [-0.91, 12.89, 39.91], [0.33, 12.28, 37.85], [-6.51, 8.93, 37.85], [-5.09, 8.17, 35.77], [-0.9, 12.94, 35.85], [0.3, 12.24, 33.83], [-6.54, 8.97, 33.72], [-4.92, 8.12, 31.84], [-0.89, 12.7, 31.79], [4.28, 5.72, 53.83], [6.18, 7.04, 54.61], [-1.51, 1.83, 52.4], [2.67, 6.54, 52.2], [3.94, 5.9, 50.17], [6.11, 7.08, 50.23], [-1.48, 1.82, 48.14], [2.69, 6.53, 48.14], [3.93, 5.92, 46.08], [6.08, 7.11, 46.08], [-1.48, 1.82, 44.02], [2.69, 6.53, 44.02], [3.93, 5.92, 41.96], [6.08, 7.11, 41.97], [-1.48, 1.82, 39.91], [2.69, 6.53, 39.91], [3.93, 5.92, 37.85], [6.08, 7.11, 37.85], [-1.55, 1.86, 35.71], [2.7, 6.54, 35.78], [3.92, 5.97, 33.7], [6.13, 7.08, 33.51], [-1.22, 1.65, 31.54], [2.73, 6.57, 31.6]], "largest_force_eV_per_A": 0.059}, "notes_on_the_results": {"warnings": ["The joined cell has rearranged, moving an atom of In in InBr by 2.5 Å, and another search could end elsewhere.", "The crystals have begun to react or mix, and the values include that. These atoms have lost at least half of their shortest bonds to their own crystal, and are bonded to the other: 2 In of InBr (from Br to As)."]}, "run_times": ["structure search with the learned potential PET-MAD and D3 (216 atoms): 408 s on 16 vCPUs (Intel Xeon).", "r²SCAN+rVV10 potentials and edges of a bulk crystal in our DFT code, 2 runs (4 atoms): 6 to 7 s each on 16 vCPUs (AMD EPYC).", "HSE06 band edges of a bulk crystal in our DFT code, 2 runs (4 atoms): 7 to 8 s each on 16 vCPUs (AMD EPYC).", "r²SCAN+rVV10 relaxation of a slab in our DFT code, 5 runs (96 to 216 atoms): 37 to 726 s each on 16 vCPUs (AMD EPYC, Intel Xeon).", "r²SCAN+rVV10 single point of a slab in our DFT code, 5 runs (96 to 216 atoms): 47 to 297 s each on 16 vCPUs (AMD EPYC, Intel Xeon)."]}